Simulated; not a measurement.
{"what": "One Ar atom of 15 eV hits a monolayer of MoS₂, along the normal, as an ion from a plasma would", "aimed_at": "a point 0.1 Å from the highest atom, which is S", "series": "Other records change one of the energy, the projectile, the angle, the aim and the surface.", "method": "Born–Oppenheimer dynamics on r²SCAN forces from plane-wave PAW DFT in VASP, at a cutoff of 400 eV, with the PAW files S_GW, Mo_sv_GW and Ar_GW, the Γ point, Gaussian smearing of 0.08 eV and no dipole correction. Our script moved the atoms by velocity Verlet, with a varying time step. The slab was relaxed in r²SCAN, to forces of 0.01 eV/Å, and starts at rest, with no thermal or zero-point motion. The Ar arrives as a neutral atom with 15 eV far from the surface, and stands for an ion that has been neutralised on its way in. Atoms over 7.1 Å to the side of the first contact have a weak friction, which takes up what would have spread sideways, unless the projectile has touched them or they're off their sites. Spin-polarised states are tried as atoms come loose. They're also tried every 70 steps while a bond is broken. If a trial's state is lower, and the atom or group that gains the moment is loose, that gets the difference back as motion, having been pulled back by too high a state. Otherwise the difference is lost. Whatever comes clear of the slab is taken out of the cell, and its energy is corrected for the rest of its way by calculating it and the slab apart. The run ends 60 fs after the last atom had 1 eV or was on its way out, or at a limit of time or steps. It goes on for up to 510 fs after the hardest collision while a halogen, or a projectile heavier than He, is driven in and most of the energy is potential, since it may then rebound. If a bond has changed, or the slab has gained or lost an atom, it's then relaxed with its back held, which is a sudden quench.", "surface": "The sheet has the bulk crystal's lattice, and hangs free. For this impact it was repeated sideways, to 2.25 times the area. The cell is Mo₃₆S₇₂, over 314 Å², and 3.1 Å thick.", "known_errors": "This is one trajectory, and no yield or mean. The first collision changes smoothly with the aim and the energy, but what leaves and what damage stays can change wholly with a shift of a few tenths of an Å, as a real surface's vibrations would bring. The surface is undamaged, where one under a plasma is soon disordered. The electrons stay in their ground state, so an ion's neutralisation energy and any heating of the electrons are left out. The usual cells' sizes and frictions were tested with the learned potential NEP89 and a ZBL repulsion, on 780 impacts of Ar at 25 to 75 eV on 13 surfaces, against cells of about 800 to 1,500 atoms, which for the amorphous ones were wider but no deeper. The projectile's fate was the same in 97%, and the energy that it kept differed by a mean 0.4% of the impact's. Where either cell lost an atom off its top, both lost as many in about 70%. The counts of broken bonds differed by 28% of their mean. The sheet has no substrate, which would stiffen it, and could catch or send back what passes through. This sort of impact hasn't been checked against measurements.", "depths": "Depths count down from the host's top, which is the highest atom of its own elements in the slab at rest, outside any loose molecule, and are negative above that. Bonds are judged by distance.", "first_atoms_near_the_line_of_flight_in_r²SCAN": [{"atom": "S", "depth_Å": 0.0, "off_the_line_by_Å": 0.1, "bonded_to": "3 Mo", "its_shortest_bond_Å": 2.4, "Bader_charge_e": -0.65}, {"atom": "Mo", "depth_Å": 1.56, "off_the_line_by_Å": 1.73, "bonded_to": "6 S", "its_shortest_bond_Å": 2.4, "Bader_charge_e": 1.29}, {"atom": "Mo", "depth_Å": 1.56, "off_the_line_by_Å": 1.87, "bonded_to": "6 S", "its_shortest_bond_Å": 2.4, "Bader_charge_e": 1.29}, {"atom": "Mo", "depth_Å": 1.56, "off_the_line_by_Å": 1.9, "bonded_to": "6 S", "its_shortest_bond_Å": 2.4, "Bader_charge_e": 1.29}], "outcome_in_r²SCAN": "The Ar is reflected, and keeps 1.18 eV (7.9% of its energy). Nothing else leaves within 346 fs. No bond is left broken or new.", "the_trajectory_in_r²SCAN": {"fs": 346, "steps": 100, "the_projectile's_greatest_depth_Å": -1.22, "its_closest_approaches_Å": {"Mo": 3.28, "S": 1.8}, "what_came_clear": [{"what": "Ar", "through": "the top", "clear_after_fs": 150, "kinetic_energy_far_away_eV": 1.18, "degrees_from_the_normal": 8, "turned_by_degrees": 172, "cost_of_the_rest_of_its_way_when_taken_out_eV": 0.02}], "greatest_kinetic_energy_of_one_of_the_slab's_atoms_eV": {"S": {"in_the_trajectory": 5.5, "from_a_head-on_collision_of_two_free_atoms": 14.82}, "Mo": {"in_the_trajectory": 1.92, "from_a_head-on_collision_of_two_free_atoms": 12.45}}, "where_the_energy_is_at_the_end_eV": {"the_motion_of_all_that_left": 1.18, "the_motion_of_all_that_stayed": 7.33, "potential_energy": 4.95, "taken_up_by_friction": 1.42, "lost_by_the_total's_error": 0.12}, "some_steps": {"columns": ["fs", "the projectile's depth, Å", "its kinetic energy, eV", "its nearest atom, Å", "the slab's kinetic energy, eV", "the potential energy, eV"], "rows": [[1.3, -3.74, 15.01, "S 3.74", 0.0, -0.01], [8.9, -3.09, 14.91, "S 3.09", 0.0, 0.09], [16.7, -2.44, 13.88, "S 2.46", 0.02, 1.1], [25.1, -1.8, 8.78, "S 1.91", 0.82, 5.43], [29.4, -1.56, 4.99, "S 1.80", 2.48, 7.57], [56.8, -1.26, 0.18, "S 2.61", 5.47, 9.32], [94.8, -1.83, 0.87, "S 2.97", 3.43, 10.7], [124.6, -2.5, 1.18, "S 3.47", 5.43, 8.36], [150.0, -3.11, 1.2, "S 4.18", 7.18, 6.54], [190.5, null, null, null, 6.2, 7.49], [317.8, null, null, null, 5.3, 7.53]]}}, "the_hardest_collision": {"about": "The step with the greatest force on the projectile, before anything had left. Its potential energy counts from the slab at rest and the projectile far away, and is a single point in each method on r²SCAN's structures.", "fs": 29.4, "depth_Å": -1.56, "nearest_atom": "S", "distance_Å": 1.8, "r²SCAN_force_eV_per_Å": 17.3, "the_projectile's_kinetic_energy_eV": 4.99, "potential_energy_eV": {"r²SCAN": 7.57, "r²SCAN+rVV10": 7.42, "PBEsol": 7.0, "RPBE": 7.86}, "the_methods'_spread": "0.86 eV, which is 6% of the impact's energy"}, "starting_structure": {"about": "36 atoms at and beneath the first contact, relaxed in r²SCAN. All places are in Cartesian Å, with x and y from the aim, and z from the host's top. The line of flight crosses x = y = 0 at z = 0.00.", "cell": [[-19.039, 0.0, 0.0], [-9.52, -16.488, 0.0], [0.0, 0.0, 17.1]], "r²SCAN_gap_on_these_k-points_eV": 1.78, "atoms": ["S -0.09 -0.03 0.00", "S 3.08 -0.03 0.00", "S 1.49 2.71 0.00", "S 1.49 -2.78 0.00", "S -1.68 2.71 0.00", "S -1.68 -2.78 0.00", "S -3.27 -0.03 0.00", "S 4.67 2.71 0.00", "S 4.67 -2.78 0.00", "S -0.09 5.46 0.00", "S -0.09 -5.53 0.00", "S -4.85 2.71 0.00", "S -4.85 -2.78 0.00", "S 6.25 -0.03 0.00", "S 3.08 5.46 0.00", "Mo 1.49 0.88 -1.56", "Mo -0.09 -1.87 -1.56", "Mo -1.68 0.88 -1.56", "Mo 3.08 -1.87 -1.56", "Mo -0.09 3.63 -1.56", "Mo -3.27 -1.87 -1.56", "Mo 4.67 0.88 -1.56", "Mo 3.08 3.63 -1.56", "Mo 1.49 -4.61 -1.56", "Mo -3.27 3.63 -1.56", "Mo -1.68 -4.61 -1.56", "Mo -4.85 0.88 -1.56", "S -0.09 -0.03 -3.11", "S 3.08 -0.03 -3.11", "S 1.49 2.71 -3.11", "S 1.49 -2.78 -3.11", "S -1.68 2.71 -3.11", "S -1.68 -2.78 -3.11", "S -3.27 -0.03 -3.11", "S 4.67 2.71 -3.11", "S 4.67 -2.78 -3.11"]}, "run_times": ["r²SCAN relaxation in VASP (108 atoms): 1,553 s on 32 vCPUs (AMD EPYC).", "single points of a free atom or molecule in VASP, in several spin states (r²SCAN) (1 atoms): 32 s on 16 vCPUs (AMD EPYC).", "a leg of a r²SCAN trajectory in VASP, 3 runs (109 atoms): 2,944 to 7,367 s each on 32 vCPUs (AMD EPYC, Intel Xeon).", "single points in VASP (r²SCAN, r²SCAN+rVV10, PBEsol, RPBE), 2 runs (108 to 109 atoms): 707 to 1,070 s each on 32 vCPUs (AMD EPYC, Intel Xeon).", "single points of a free atom or molecule in VASP, in several spin states (r²SCAN, r²SCAN+rVV10, PBEsol, RPBE) (1 atoms): 54 s on 16 vCPUs (AMD EPYC).", "r²SCAN single point in VASP, with Bader's charges by critic2 (108 atoms): 309 s on 32 vCPUs (AMD EPYC)."]}